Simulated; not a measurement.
{"formula": "Y12Ru3In2", "space_group": "I4/mmm", "property": "Bader charges", "method": {"name": "r²SCAN, with Bader's analysis of the density", "program": "our DFT code", "known_error": "In our tests on over 100 crystals, our DFT code's and VASP's mean charges of an element differed by 0.01 e in the median, and by about 0.3 e at most, in perchlorates, where our DFT code's match a calculation with all the electrons."}, "notes": ["Sites are numbered by element in the order of the structure's list, and are given only where an element's atoms differ by 0.05 e or more.", "A Bader charge is not an oxidation state: in a salt it's usually smaller, and in an alloy it also counts how the atoms share the space.", "Our own script averages the atoms' charges, and gives any maximum of the density on a bond between two like atoms of a non-metal or metalloid to those atoms.", "Electrons between the atoms, as in an electride, count as an atom's unless the density has a maximum there."], "caution": "The crystal's structure or ground state is in some doubt; see the notes after the results.", "structure": {"cell": {"a": 9.742, "c": 9.854}, "sites": [["Y", "8h", 0.318, 0.318, 0], ["Y", "16n", 0, 0.2423, 0.1842], ["Ru", "2a", 0, 0, 0], ["Ru", "4e", 0, 0, 0.3446], ["In", "4c", 0, 0.5, 0]], "relaxed_in": "r²SCAN", "starting_structure": "a guess, made by putting other elements into another crystal's structure, and relaxing or resizing it with learned potentials"}, "values": {"mean_charges_e": {"Y": 1.16, "Ru": -3.04, "In": -2.39}, "charges_of_unlike_sites_e": {"Y1": 1.24, "Y2": 1.12, "Ru1": -3.0, "Ru2": -3.07}, "mean_basin_volumes_Å3": {"Y": 21.5, "Ru": 38.2, "In": 47.6}}, "ground_state": {"method": "r²SCAN", "program": "our DFT code", "energy_above_hull_meV_per_atom": 8, "magnetic_order": "ferromagnetic", "kind_of_order_is_decided_in_this_method": false}, "notes_on_the_results": {"notes": ["The remaining notes are on the crystal's structure and ground state.", "The magnetic order is undecided, since the lowest states are too close to rank with confidence. DFT often gives a metal weak moments that the real one lacks, so this one's may not be real."]}, "run_times": {"this_property": ["Our DFT code, r²SCAN single point with Bader charges (17 atoms, 192 k-points, spin-polarised): 66 s on 16 vCPUs (AMD EPYC)."]}}